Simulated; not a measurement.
{"subject": "Segregation of Li to the Σ5 (210)[001] symmetric tilt boundary of Mo (bcc)", "series": ["Guests at the Σ5 (210)[001] symmetric tilt boundary of Mo (bcc), in which the guest changes", "Li at the grain boundaries of Mo (bcc), in which the boundary changes", "Li at the Σ5 (210)[001] symmetric tilt boundary of bcc metals, in which the host changes"], "method": "Plane-wave PAW r²SCAN, at a cutoff of 450 eV, with no spin–orbit coupling, zero-point energy or entropy. The periodic cell has 146 sites and one guest for every 0.89 nm² of the boundary, 7.0 Å from its images. Its size is fixed, and its second boundary, whose atoms are held, is 13.1 Å away. The learned potential PET-MAD proposed forms at the boundary from 38 starts. r²SCAN relaxed 8 of those forms, mostly the likeliest to be lowest. The perfect crystal, in a cell of 128 sites, was searched likewise. The starts had the guest both on sites and in holes, and an atom that it replaces goes to the perfect crystal. A guest beside a vacancy wasn't tried, and a large one may lie lower there. Relaxations ran to 0.015 eV/Å, looser than the program's default, on 4 k-points with a Gaussian smearing of 0.25 eV. Each energy is a single point on 24 k-points, at a smearing of 0.15 eV, with a search for lower electronic states, extrapolated to no smearing. In those the program solves a few k-points and interpolates to the rest, which isn't its default, and the search's trials take a coarser mesh. The other cells' meshes are about as dense. The other methods are such single points on r²SCAN's lowest structures, scaled to their own volume of Mo: PBEsol (300 eV, lengths × 0.9932) and RPBE (300 eV, lengths × 1.008). Neighbours are an element's atoms up to 1.25 times as far as its nearest. A segregation energy is a form's energy less that of the guest's lowest form in the perfect crystal, so a negative one means that the boundary binds it. Whether the guest would dissolve or precipitate isn't tested.", "known_errors": "In our tests on 14 cases in metals, twice the area moved the lowest segregation energy by 0.04 eV on average (6% of the mean size, and at most 0.20 eV), and the change in the work of separation by 0.05 eV on average (5% of the mean size, and at most 0.39 eV). Harder searches on other potentials found a form over 0.05 eV lower, in the bulk or at the boundary, in none of 40 random cases, and on the faces in 1 of 40.", "lab_check": "This sort missed its lab check, of segregation energies in metals. Differences between guests' enthalpies in one metal were off by 0.43 eV, or 139% of their measured size. The median of three of our higher-energy boundaries stood for a polycrystal. Ours is the lowest site's energy at 0 K, while a measurement is made hot, and averages over many sites.", "clean_boundary": {"method": "r²SCAN", "crystal": "bcc", "sigma": 5, "disorientation_deg": 36.87, "energy_J_m2": 2.16, "excess_volume_A": 0.24, "work_of_separation_J_m2": 4.6, "roomiest_hole_radius_A": 2.07, "roomiest_hole_radius_in_the_bulk_A": 1.76, "repeat_in_coincidence_cells": 4, "found_by": "A search of 8,089 trials on interatomic potentials, ranked by the learned PET-MAD, varied the grains' slide, the boundary's number of atoms and its repeat, at the crystal's composition. r²SCAN relaxed the lowest candidates, and this is the lowest of those that ended soundly, or the simplest that ties with it. Another form lies within 3% of its energy."}, "in_the_perfect_crystal": [{"form": "in place of Mo", "r²SCAN": {"site_without_the_guest": {"neighbours": "14 Mo at a mean 2.91 Å", "Voronoi_volume_A3": 15.6}, "guest_to_neighbours_A": {"Mo": [2.75, 2.75, 2.75, 2.75, 2.75, 2.75, 2.75, 2.75, 3.11, 3.11, 3.11, 3.11, 3.11, 3.11]}, "guest_Voronoi_volume_A3": 15.7, "largest_move_of_the_host_A": 0.04, "guest_Bader_charge_e": 0.83}}], "at_the_boundary": [{"form": "in place of Mo, 0.3 Å from the plane", "such_places_per_nm2": 2.25, "r²SCAN": {"site_without_the_guest": {"neighbours": "9 Mo at a mean 2.73 Å", "Voronoi_volume_A3": 15.8}, "guest_to_neighbours_A": {"Mo": [2.44, 2.5, 2.53, 2.59, 2.71, 2.72, 2.73, 2.8, 2.93]}, "guest_Voronoi_volume_A3": 14.9, "largest_move_of_the_host_A": 0.26, "guest_Bader_charge_e": 0.8, "segregation_energy_eV": -0.56}}, {"form": "in place of Mo, on the plane", "such_places_per_nm2": 2.25, "r²SCAN": {"site_without_the_guest": {"neighbours": "9 Mo at a mean 2.75 Å", "Voronoi_volume_A3": 16.4}, "guest_off_that_site_A": 0.43, "guest_to_neighbours_A": {"Mo": [2.45, 2.5, 2.53, 2.6, 2.71, 2.71, 2.73, 2.81, 2.94]}, "guest_Voronoi_volume_A3": 15.0, "largest_move_of_the_host_A": 0.29, "guest_Bader_charge_e": 0.8, "segregation_energy_eV": -0.56}}, {"form": "in place of Mo, 0.4 Å from the plane", "such_places_per_nm2": 1.13, "r²SCAN": {"site_without_the_guest": {"neighbours": "8 Mo at a mean 2.70 Å", "Voronoi_volume_A3": 16.4}, "guest_off_that_site_A": 0.7, "guest_to_neighbours_A": {"Mo": [2.44, 2.49, 2.54, 2.61, 2.7, 2.72, 2.76, 2.82, 2.98]}, "guest_Voronoi_volume_A3": 15.2, "largest_move_of_the_host_A": 0.55, "guest_Bader_charge_e": 0.8, "segregation_energy_eV": -0.55}}, {"form": "in place of Mo, 2.5 Å from the plane (the tightest site)", "such_places_per_nm2": 2.25, "r²SCAN": {"site_without_the_guest": {"neighbours": "13 Mo at a mean 2.85 Å", "Voronoi_volume_A3": 15.2}, "guest_to_neighbours_A": {"Mo": [2.58, 2.59, 2.63, 2.64, 2.72, 2.73, 2.83, 2.84, 2.95, 2.98, 3.1, 3.11, 3.21]}, "guest_Voronoi_volume_A3": 15.1, "largest_move_of_the_host_A": 0.21, "guest_Bader_charge_e": 0.82, "segregation_energy_eV": -0.41}}, {"form": "in place of Mo, 2.5 Å from the plane", "such_places_per_nm2": 2.25, "r²SCAN": {"site_without_the_guest": {"neighbours": "13 Mo at a mean 2.86 Å", "Voronoi_volume_A3": 15.4}, "guest_to_neighbours_A": {"Mo": [2.58, 2.59, 2.64, 2.64, 2.72, 2.73, 2.83, 2.84, 2.94, 2.97, 3.11, 3.11, 3.21]}, "guest_Voronoi_volume_A3": 15.0, "largest_move_of_the_host_A": 0.54, "guest_Bader_charge_e": 0.82, "segregation_energy_eV": -0.38}}, {"form": "in place of Mo, 2.4 Å from the plane", "such_places_per_nm2": 2.25, "r²SCAN": {"site_without_the_guest": {"neighbours": "13 Mo at a mean 2.88 Å", "Voronoi_volume_A3": 15.8}, "guest_to_neighbours_A": {"Mo": [2.57, 2.6, 2.62, 2.64, 2.72, 2.73, 2.84, 2.84, 2.94, 2.97, 3.1, 3.12, 3.21]}, "guest_Voronoi_volume_A3": 15.0, "largest_move_of_the_host_A": 0.85, "guest_Bader_charge_e": 0.82, "segregation_energy_eV": -0.36}}, {"form": "in place of Mo, 1.4 Å from the plane (the roomiest site)", "such_places_per_nm2": 2.25, "r²SCAN": {"site_without_the_guest": {"neighbours": "15 Mo at a mean 3.06 Å", "Voronoi_volume_A3": 18.1}, "guest_to_neighbours_A": {"Mo": [2.84, 2.84, 2.84, 2.89, 2.98, 3.03, 3.08, 3.08, 3.13, 3.14, 3.14, 3.18, 3.2, 3.45, 3.46]}, "guest_Voronoi_volume_A3": 18.8, "largest_move_of_the_host_A": 0.08, "guest_Bader_charge_e": 0.84, "segregation_energy_eV": -0.3}}], "lowest_form": {"segregation_energy_eV": {"r²SCAN": -0.56, "PBEsol": -0.44, "RPBE": -0.43}, "agreement": "The methods agree on the sign. In r²SCAN, PBEsol and RPBE the boundary binds the guest. They span 0.13 eV, or 23% of the largest."}, "cohesion": {"method": "The cell is parted at the weakest cut that was found for the clean boundary (others may be as weak) by 13 Å of vacuum, with a dipole correction, and relaxed. The change in the work of separation is the guest's energy on the faces less that in its lowest form at the boundary (Rice and Wang's measure), so a positive one strengthens it and a negative one embrittles it. This is ideal brittle parting, with no plasticity, and it matters only as far as the guest gathers there. r²SCAN relaxed 4 of the potential's forms on the faces. Some places that would also draw an added Mo atom out of the perfect crystal aren't counted for an added guest.", "lab_check": "This sort passed its lab check, of the sign of a guest's effect on cohesion in metals. Most of those measurements are loose, and the size of the change is unchecked.", "with_the_guest_in_its_lowest_form_on_or_just_under_either_face": {"form": "in place of Mo, 0.4 Å beyond the outermost plane of a face", "r²SCAN": {"site_without_the_guest": {"neighbours": "7 Mo at a mean 2.77 Å"}, "guest_off_that_site_A": 0.61, "guest_to_neighbours_A": {"Mo": [2.86, 2.86, 3.03, 3.03, 3.15, 3.2, 3.2, 3.45]}, "largest_move_of_the_host_A": 0.08, "guest_Bader_charge_e": 0.87, "change_in_work_function_eV": -0.22, "segregation_energy_eV": -2.5}, "change_in_work_of_separation_eV_per_guest": {"r²SCAN": -1.94, "PBEsol": -2.0, "RPBE": -1.77}, "at_this_coverage": {"r²SCAN": {"J_m2": -0.35, "percent_of_the_clean_work": -7.6}}, "agreement": "The methods agree on the sign. In r²SCAN, PBEsol and RPBE it lowers the work of separation of the boundary. They span 0.23 eV, or 12% of the largest."}, "with_the_guest_left_where_that_cut_finds_it": "the same form"}, "structure": {"about": "The lowest form at the boundary, relaxed in r²SCAN, in Å, from the guest outwards. The boundary is normal to z.", "cell": [[12.603, 0.0, 0.0], [0.0, 7.045, 0.0], [0.0, 0.0, 26.192]], "atoms": "Li 0.00 0.00 0.00; Mo 2.36 0.25 0.56; Mo -1.32 0.57 -2.04; Mo -2.51 0.20 0.25; Mo 0.24 -2.15 1.43; Mo 1.80 0.56 -1.94; Mo -1.32 -2.30 -0.61; Mo 0.20 0.64 2.64; Mo 0.24 2.61 -1.00; Mo 1.78 -2.25 -0.61; Mo 0.23 -1.58 -2.64; Mo -1.38 2.64 1.85; Mo 1.76 2.69 1.91; Mo -2.97 -2.15 1.46; Mo -1.38 -1.48 3.43; Mo -2.95 2.65 -1.02; Mo -3.01 0.62 2.76; Mo 1.78 -1.47 3.45; Mo 0.24 1.26 -4.01; Mo -2.89 -1.56 -2.64; Mo 3.39 -2.17 1.47; Mo 3.40 2.58 -0.97; Mo 3.36 0.64 2.87; Mo 3.38 -1.57 -2.61; Mo -4.44 0.57 -1.94; Mo -1.33 3.35 -3.30; Mo 4.94 0.24 0.71; Mo 1.81 3.33 -3.27; Mo -4.47 -2.19 -0.60; Mo -1.33 -0.87 -4.76; Mo -5.03 0.25 0.53; Mo -2.91 1.28 -4.01; Mo 1.82 -0.87 -4.72; Mo -1.37 1.33 4.80; Mo 1.75 1.34 4.83; Mo 0.19 3.42 4.08; Mo 4.98 0.55 -1.82; Mo 3.39 1.27 -3.97; Mo 4.96 -2.17 -0.59; Mo 0.20 -0.79 5.51; Mo -4.52 2.68 1.90; Mo -4.55 -1.51 3.48; Mo 4.93 2.72 1.94; Mo -2.95 3.41 4.11; Mo 0.24 -2.98 -5.42; Mo 4.93 -1.50 3.52; Mo -2.95 -0.80 5.54; Mo 3.34 3.43 4.15; Mo -4.48 3.36 -3.26; Mo -4.48 -0.86 -4.70; Mo 3.34 -0.80 5.59; Mo -1.33 1.97 -6.14; Mo -6.12 -2.20 1.47; Mo 1.81 1.97 -6.11; Mo -6.10 2.61 -0.98; Mo -6.05 -1.55 -2.61; Mo -4.52 1.33 4.87; Mo 4.96 3.34 -3.22; Mo -6.12 0.64 2.89; Mo -2.91 -2.97 -5.41; Mo 0.24 -0.14 -6.84; Mo 4.97 -0.86 -4.67; Mo -1.38 -2.91 6.22; Mo 3.39 -2.97 -5.39; Mo 4.92 1.33 4.89; Mo 1.77 -2.91 6.24; Mo 0.20 2.02 6.93; Mo -6.07 1.28 -3.97; Mo -2.91 -0.13 -6.83; Mo 3.39 -0.13 -6.81; Mo -1.38 -0.08 7.65; Mo -2.95 2.02 6.94; Mo -4.49 1.97 -6.10; Mo 1.77 -0.08 7.66; Mo -1.34 -2.24 -7.55; Mo 3.35 2.02 6.98; Mo 1.81 -2.24 -7.52; Mo 4.96 1.97 -6.07; Mo -6.10 3.41 4.17; Mo -4.53 -2.92 6.27; Mo -6.10 -0.81 5.62; Mo 4.92 -2.92 6.29; Mo 0.19 -2.19 8.32; Mo -6.07 -2.96 -5.38; Mo 0.24 2.67 -8.26; Mo -4.53 -0.09 7.69; Mo -4.49 -2.23 -7.49; Mo -6.06 -0.13 -6.80; Mo -1.33 0.60 -9.00; Mo -2.96 -2.20 8.34; Mo -2.90 2.67 -8.24; Mo 4.92 -0.09 7.71; Mo 1.81 0.60 -8.96; Mo 4.96 -2.23 -7.46; Mo 3.38 2.67 -8.21; Mo 3.34 -2.20 8.38; Mo -6.10 2.02 7.01; Mo -1.38 2.71 9.05; Mo 1.78 2.71 9.07; Mo 0.25 -1.53 -9.64; Mo 0.20 0.62 9.77; Mo -4.49 0.59 -8.94; Mo -2.93 -1.53 -9.62; Mo 4.96 0.59 -8.92; Mo -2.95 0.62 9.79; Mo 3.41 -1.52 -9.59; Mo 3.35 0.63 9.82; Mo -4.54 2.70 9.10; Mo -6.06 2.68 -8.20; Mo -1.36 -1.51 10.43; Mo -6.11 -2.20 8.41; Mo 1.75 -1.50 10.45; Mo 4.92 2.71 9.12; Mo 1.86 3.40 -10.29; Mo -1.35 3.41 -10.39; Mo 0.21 1.39 -11.26; Mo -6.07 -1.53 -9.58; Mo -4.51 -1.51 10.47; Mo 0.19 3.39 11.04; Mo -6.10 0.63 9.86; Mo -4.51 3.38 -10.21; Mo -2.88 1.35 -11.23; Mo 4.92 -1.51 10.49; Mo 3.36 1.33 -11.19; Mo -1.36 -0.90 -11.66; Mo 1.84 -0.87 -11.63; Mo 4.96 3.37 -10.18; Mo -2.93 3.40 11.07; Mo 3.30 3.41 11.15; Mo -1.39 1.30 12.02; Mo 1.81 1.33 12.05; Mo 0.20 -0.82 12.48; Mo -4.53 -0.87 -11.63; Mo 4.97 -0.82 -11.62; Mo -6.05 1.30 -11.16; Mo -2.91 -0.87 12.48; Mo 3.33 -0.87 12.49; Mo -4.56 1.35 12.09; Mo 4.95 1.39 12.12; Mo -6.09 3.42 11.25; Mo 1.33 -3.28 -12.80; Mo -1.23 -3.28 -12.96; Mo 3.83 -3.28 -12.54; Mo -3.72 -3.37 -12.67; Mo -6.08 -0.90 12.51; Mo -6.21 -3.28 -12.38"}, "run_times": ["relaxations with the learned potential PET-MAD, which propose the guest's sites, 3 runs (128 to 146 atoms): 66 to 207 s each on 16 vCPUs (AMD EPYC, Intel Xeon).", "r²SCAN relaxation, 18 runs (128 to 146 atoms): 150 to 1,521 s each on 8 vCPUs (AMD EPYC, AMD EPYC 9755, Intel Xeon).", "r²SCAN single point, with a search for lower electronic states, in the DFT code, 9 runs (128 to 146 atoms): 340 to 1,357 s each on 16 vCPUs (AMD EPYC, AMD EPYC 9755, Intel Xeon, Intel Xeon 6975P-C).", "PBEsol stresses of the perfect crystal, for its lattice, in the DFT code (1 atoms): 5 s on 16 vCPUs (AMD EPYC).", "PBEsol single point, with a search for lower electronic states, in the DFT code, 2 runs (128 atoms): 144 to 286 s each on 16 vCPUs (AMD EPYC).", "RPBE stresses of the perfect crystal, for its lattice, in the DFT code (1 atoms): 4 s on 16 vCPUs (AMD EPYC).", "RPBE single point, with a search for lower electronic states, in the DFT code, 2 runs (128 atoms): 100 to 162 s each on 16 vCPUs (AMD EPYC).", "r²SCAN single point, with a search for lower electronic states, in the DFT code (146 atoms): 43 s on one H200.", "PBEsol single point, with a search for lower electronic states, in the DFT code, 2 runs (146 atoms): 22 to 31 s each on one H100.", "PBEsol single point, with a search for lower electronic states, in the DFT code, 2 runs (146 atoms): 21 to 32 s each on one H200.", "RPBE single point, with a search for lower electronic states, in the DFT code, 2 runs (146 atoms): 23 to 30 s each on one H100.", "RPBE single point, with a search for lower electronic states, in the DFT code, 2 runs (146 atoms): 25 to 26 s each on one H200.", "r²SCAN relaxation (146 atoms): 13 s on one H200.", "r²SCAN relaxation, 7 runs (146 to 147 atoms): 15 to 23 s each on one H100.", "r²SCAN single point, with a search for lower electronic states, in the DFT code, 2 runs (146 atoms): 79 to 82 s each on one H100."]}